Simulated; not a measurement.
{"formula": "EuPdAt4O12", "space_group": "C2", "property": "orbital make-up of the electronic states", "method": {"name": "r²SCAN, with Löwdin's projections of the states", "program": "our DFT code", "known_error": "In our tests on 61 crystals, our DFT code and VASP agreed within 0.05 eV on a centre and 1 point on a share nine times in ten, but another choice of orbitals often changes a share by 10 to 60% of itself, and typically moves a centre by 0.1 eV, or by 0.3 for an early metal's d and 0.7 for a metal's p."}, "notes": ["Our DFT code projects the states on free atoms' orbitals, made orthogonal by Löwdin's method, and our own script averages over energy, so counts and shares are approximate.", "A shell's centre is the mean energy of the middle 80% of its filled states, over all its element's atoms, and its marks are the means around their 10% and 90% points. Its count includes its share of the bonds, so a formally empty shell has one too.", "What a shell has below the lowest energy that is counted, as in the 2s bands of N, O and F, is left out, so its count can be short.", "Energies are from the Fermi level, and states are counted down to −12 eV. A shell may have gaps between its marks, so its centre is a mean and needn't be a level. Weight in a distant band can pull a mark far out, and the centre too.", "Densities of states are of both spins, and are converged to about 5%, except beside narrow peaks and in dips. Those at the Fermi level are averaged over about 0.1 eV, so beside a steep edge they take in its tail.", "The rest of the states lies in shells that aren't named, such as most elements' outer s, or in no orbital, as between the atoms. Most metals' empty p shells aren't projected on, so their neighbours' counts and shares take in part of that weight.", "The d shell of Eu is wide enough to take in part of the neighbours' states, so its weight in the filled states and at the Fermi level can be too high.", "These states are calculated without spin–orbit coupling, which would split At 6p and Eu 4f.", "The remaining notes are on the crystal's structure and ground state.", "Nearly all the compounds of At from which the hull is built are copies of like elements' compounds, so a missing competing phase is likelier than usual.", "r²SCAN puts Eu's filled 4f levels too high, which narrows the gap of a compound of divalent Eu or closes it, and its volume can be 5% too small. Spin–orbit coupling, left out unless a result names it, is strong in At. In our r²SCAN tests it raised four astatides' formation energies by 0.2 eV per At atom, lowered KAtF₄'s by as much, and narrowed the astatides' gaps by up to 0.9 eV.", "Without a U, r²SCAN can turn an insulating oxide or halide with moments into a metal.", "r²SCAN can choose the wrong magnetic order in a metal."], "caution": "The crystal's structure or ground state is in some doubt; see the notes after the results.", "values": {"filled_shells": {"Eu 5d": {"electrons_per_atom": 0.8, "centre_eV": -5.57, "lower_mark_eV": -8.4, "upper_mark_eV": -3.5}, "Eu 4f": {"electrons_per_atom": 6.6, "centre_eV": -0.4, "lower_mark_eV": -0.6, "upper_mark_eV": -0.1}, "Pd 4d": {"electrons_per_atom": 8.5, "centre_eV": -3.4, "lower_mark_eV": -7.1, "upper_mark_eV": -2.2}, "At 6p": {"electrons_per_atom": 2.1, "centre_eV": -7.77, "lower_mark_eV": -9.3, "upper_mark_eV": -4.5}, "O 2p": {"electrons_per_atom": 4.9, "centre_eV": -5.21, "lower_mark_eV": -8.2, "upper_mark_eV": -3.5}}, "states_at_the_fermi_level_per_eV_per_atom": 0.32, "mean_states_per_eV_per_atom_in_ranges_from_the_fermi_level": {"−1.5 to 0 eV": 0.26, "−0.3 to 0 eV": 0.43, "0 to 0.3 eV": 0.26, "0 to 1.5 eV": 0.34}, "shares_at_the_fermi_level_percent": {"Eu 4f": 76, "At 6p": 12, "O 2p": 7, "Pd 4d": 1, "Eu 5d": 1, "the rest": 4}, "states_at_the_fermi_level_per_eV_per_atom_of_its_element": {"Eu 5d": 0.033, "Eu 4f": 4.42, "Pd 4d": 0.043, "At 6p": 0.17, "O 2p": 0.032}}, "structure": {"cell": {"a": 13.074, "b": 5.488, "c": 7.838, "beta": 109.21}, "sites": [["Eu", "2a", 0, 0, 0], ["Pd", "2b", 0, 0.8265, 0.5], ["At", "4c", 0.1584, 0.5111, 0.3108], ["At", "4c", 0.1768, 0.5123, 0.8325], ["O", "4c", 0.0126, 0.3706, 0.2079], ["O", "4c", 0.0963, 0.83, 0.3475], ["O", "4c", 0.1213, 0.8372, 0.7325], ["O", "4c", 0.1582, 0.694, 0.0748], ["O", "4c", 0.1769, 0.3846, 0.5841], ["O", "4c", 0.1807, 0.1887, 0.1012]], "relaxed_in": "r²SCAN", "starting_structure": "a guess, made by putting other elements into another crystal's structure, with its cell estimated from like compounds, by learned potentials and a fit to DFT's volumes"}, "ground_state": {"method": "r²SCAN", "program": "our DFT code", "energy_above_hull_meV_per_atom": 53, "magnetic_order": "ferromagnetic", "kind_of_order_is_decided_in_this_method": false}, "notes_on_the_results": {"notes": ["Within 1.5 eV of the Fermi level the density of states, per eV and atom and averaged over about 0.1 eV, is highest (0.87) at −0.30 eV. It stays above half of that from −0.62 to −0.18 eV. Unaveraged, it is under 0.002, as in a gap or a very light band, from about −1.96 to −0.66 eV.", "The remaining notes are on the crystal's structure and ground state.", "The crystal's relaxation began in space group P1 with 18 atoms in the primitive cell, and ended within 0.03 Å of the higher symmetry of space group C2.", "The magnetic order is undecided, since the lowest states are too close to rank with confidence."]}, "run_times": {"this_property": ["Our DFT code, r²SCAN single point with density of states (18 atoms, 210 k-points, 1,287-point k-mesh for the density of states, spin-polarised): 19 min on 16 vCPUs (Intel Xeon)."]}}